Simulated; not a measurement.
{"film": "amorphous In–Ga–Zn oxide (In:Ga:Zn = 10:1:1)", "defect": "one H in an oxygen vacancy", "series": "Single H atoms in oxygen vacancies in amorphous In–Ga–Zn oxide (In:Ga:Zn = 10:1:1), from site to site", "method": "Plane-wave PAW DFT in our DFT code, at the one k-point (¼, ¼, ¼) and at the film's own fixed lattice. r²SCAN found the structures, with the middle of a smooth cutoff at 330 eV in the searches and then at 540 eV. HSE06, DD-PBE0 and HISS are single points at those structures, at 510 eV. DD-PBE0 has 1/ε∞ = 0.25 of exact exchange, by the film's calculated ε∞, and HISS is a double range-separated hybrid. An even number of electrons was relaxed without spin, and then tested for a lower magnetic state in r²SCAN, but in the hybrids only at saddles with a narrow gap. \"HSE06, relaxed\" is no single point, but has each structure converged again in HSE06. At each charge DFT relaxed starting structures about the site, and for a full shell that stayed there a learned potential proposed more. The lowest form at the site was taken, which needn't be the lowest in the cell. Where hops were searched, it then settled, step by step, into any lower minimum that it reaches with its electrons kept, either over less than 0.2 eV or, if that minimum is no hop away, by a way no higher than its lowest hop. Values are for the settled form unless they say otherwise. Only forms with the H on metal were searched, and a hydroxyl beside trapped electrons may lie lower. Further electrons count as the defect's if a metal within 4.2 Å of the H has a good share of them, so their trap may be a new bond beside it. Some starts at −1 moved metals or an O by 1 to 3 Å to make room for one, and how fast such a form arises is unknown. The learned potential followed up only the first round of those starts, and only where that gave a new or lower form. A hop moves an O or H by over 1.5 Å to another site, or changes what an H is bonded to. It keeps any trapped electrons at every minimum and saddle on its way, and in r²SCAN has a barrier back of at least 0.15 eV. Its barrier is r²SCAN's highest saddle over the start, with no zero-point energy or correction for images. Where it has several, those within 0.1 eV of that one were tested too, and some lower ones, as where its prefactor is large. Its rate adds the waiting time over any of them that lengthens the wait by a quarter or more in some method. An untested one may still be the slowest. A rate is along that one way, and counts no time in any minimum but the start. A hop's end may fall further. A single hop may be undone, so these aren't the activation energies of diffusion. Climbing-image nudged elastic bands (NEBs) ran towards the likeliest neighbouring minima. A saddle was sought at each hump, and any that converged was relaxed down both sides, until saddles, or NEBs with no hump, joined the two ends, or a few rounds had run. The lowest hops found are given, with each sort of end in turn. Rates are from harmonic transition-state theory with quantum modes and no thermal expansion, times Skodje and Truhlar's tunnelling factor for a parabolic barrier. A prefactor is one saddle's rate divided by exp(−barrier/kT), so it includes the zero-point energy, which the barrier leaves out. Every method's rate has r²SCAN's prefactor, in which any other mode within 15 cm⁻¹ of zero counts as 15. The modes are the whole cell's, at the lower cutoff. Structures and charges are r²SCAN's. In, Ga and Zn count as bonded to O within 2.65, 2.35 and 2.5 Å, and to H within 2.45, 2.2 and 2.25. A bond to O is broken or made if it passes that by 0.15 Å on both sides. Coordinates are in Å from the O, the vacant site, the H or the middle of two H.", "film's_making": "The film is modelled by 7 cubic, periodic and stoichiometric cells of 177 atoms, with no surface and no hydrogen of their own. A learned potential cooled each from a melt, at 30 K/ps from 1,900 to 700 K, at no pressure. Most compositions were cooled more slowly, but those like this one then tend to crystallise. 1 more of this film's cells was dropped for beginning to crystallise. r²SCAN relaxed the cells to zero pressure, though a cube keeps a shear stress of about 1 GPa, and aged them: it put a vacancy (neutral, and +2) or a proton at each O, or a hydride beside each metal atom, relaxed, undid that and relaxed again, and kept any form that was over 0.04 eV lower with no O–O or metal–metal bond. A wider search can still find lower ones. A sputtered or ALD film isn't made so, and its structure may differ.", "known_errors": "At 34 sites r²SCAN's search was repeated with twice the effort and another seed. Of their 50 lowest barriers, 37 stayed within 0.05 eV. The rest moved by a median of 24%, and three several-fold, mostly as the defect began in another form. At the full cutoff and with opposite finite differences, 12 hops' r²SCAN prefactors moved by 0.08 of a decade (root mean square; 20%), but the harmonic approximation itself wasn't tested. Converged again in cells eight times as large, in r²SCAN at the lower cutoff, 61 barriers moved by 0.10 eV (root mean square; 12% of their mean), and most where the defect rearranges the film widely. Nine more had saddles whose filled level lay over r²SCAN's conduction edge or within 0.3 eV of it, and at least four of those ionised. Even with their electrons kept at the defect, the nine fell by 25% on average (17% in HSE06 at those structures), and two by over 75%. At the same structures, 31 r²SCAN barriers differed in VASP by 0.05 eV (root mean square; 6%). Against the RPA at the same structures, 36 barriers of defects with H were on average 12% lower in r²SCAN, and 7 to 8% in HSE06 and DD-PBE0, while HISS's scattered by 12%. For 24 of bare vacancies, the root mean square difference was 5% in HSE06 and DD-PBE0, 10% in r²SCAN and 14% in HISS.", "lab_check": "We found no measured barrier or rate that is known to be this defect's, so these values are unchecked. Models of films' anneals and transistors' drift that were built on like calculations have missed their tests against measurements.", "cell": {"atoms": "In60 Ga6 Zn6 O105", "side_Å": 13.34, "film's_density_g/cm³": 6.57}, "site": "cell 1, site 161 (In3), an O that was chosen at random, apart from its cell's others", "charges": [{"charge": "+1", "start": {"vacant_O_site_in_the_perfect_film": {"its_metals_(and_how_many_O_each_has)": "In at 2.06 Å (5 O), In at 2.10 Å (6 O), In at 2.11 Å (5 O)", "Bader_charge_e": -1.29, "electron's_potential_energy_over_the_mean_at_O_eV": 0.23}, "hydrogen_is": "H on metal", "hydrogen": [{"nearest_O_Å": 2.55, "its_metals": "In at 1.94 Å (5 O), In at 1.96 Å (4 O)", "Bader_charge_e": -0.45}]}, "search": "66 relaxations at neighbouring places, 38 NEBs and 46 saddles", "ionising": "It can give electrons to the conduction band, as it becomes a hydroxyl. In r²SCAN the lowest such way found has its top 1.30 eV over the start. That is only an upper bound, and has no rate, since the band lies well over its true edge at this k-point.", "hops": [{"hop": "from H on metal to a hydroxyl", "saddles_on_the_way": 3, "H_moves_Å": [1.61], "film's_change": {"furthest_move": "O by 1.15 Å", "move_over_0.5_Å": "5 O and 3 In", "bonds_broken": "5 In–O and 1 Ga–O", "bonds_made": "6 In–O and 1 Ga–O"}, "saddle": {"its_unstable_mode_moves_most": "H", "hydrogen": [{"nearest_O_Å": 1.451, "its_metals": "In at 1.93 Å (4 O), In at 2.34 Å (4 O), In at 2.44 Å (5 O)", "Bader_charge_e": -0.1}], "atoms_within_3.5_Å_of_the_moving_H_xyz": "H 0.00 0.00 0.00; O 0.88 -0.57 -1.01; In -1.75 0.70 -0.42; In -0.07 0.77 2.20; In 0.30 -2.41 -0.30; O 1.93 0.57 1.52; In 2.70 0.24 -0.38; O -1.05 2.76 -0.11; O 1.78 1.88 -1.67; O -1.34 1.48 -2.43; In 0.48 0.75 -3.14; O -1.31 -2.77 1.20; O -3.11 -0.07 1.11; O -1.29 -2.80 -1.58", "imaginary_wavenumber_cm⁻¹": 1234}, "end": {"hydrogen_is": "a hydroxyl", "hydrogen": [{"nearest_O_Å": 0.983, "next_O_Å": 2.45, "between_those_O_Å": 2.7, "nearest_O's_metals": "In at 2.10 Å (5 O), In at 2.13 Å (5 O)", "Bader_charge_e": 0.5}], "trapped_electrons": {"of_the_highest_filled_level": "In with 4 O has 17% (and gains 0.66 e), In with 4 O has 9% (and gains 0.29 e)", "closest_of_those_metals": "In–In at 3.00 Å, against 3.33 in the perfect film"}}, "end_over_the_start_eV": {"r²SCAN": 0.4, "HSE06": 0.4, "DD-PBE0": 0.43, "HISS": 0.73}, "barrier_eV": {"r²SCAN": 1.1, "HSE06": 1.2, "DD-PBE0": 1.21, "HISS": 1.53, "HSE06, relaxed": 1.19}, "barrier's_range_across_methods": {"eV": 0.42, "percent_of_their_mean": 34}, "zero-point_change_eV": -0.07, "rates": {"100 °C": {"prefactor_THz": 210.0, "log10_of_the_rate_per_second": {"r²SCAN": -0.6, "HSE06": -1.8, "DD-PBE0": -2.1, "HISS": -6.3, "HSE06, relaxed": -1.7}, "range_in_decades": 5.7, "H's_rate_over_D's": 3.1}, "250 °C": {"prefactor_THz": 83.0, "log10_of_the_rate_per_second": {"r²SCAN": 3.3, "HSE06": 2.4, "DD-PBE0": 2.2, "HISS": -0.8, "HSE06, relaxed": 2.5}, "range_in_decades": 4.1, "H's_rate_over_D's": 1.9}, "400 °C": {"prefactor_THz": 60.0, "log10_of_the_rate_per_second": {"r²SCAN": 5.5, "HSE06": 4.8, "DD-PBE0": 4.7, "HISS": 2.4, "HSE06, relaxed": 4.9}, "range_in_decades": 3.2, "H's_rate_over_D's": 1.7}}, "notes": ["At the end, relaxing in HSE06 led to another structure, with a move of 1.8 Å, so that has no value."]}, {"hop": "from H on metal to a hydroxyl", "saddles_on_the_way": 3, "H_moves_Å": [2.3], "film's_change": {"furthest_move": "In by 1.12 Å", "move_over_0.5_Å": "3 In and 5 O", "bonds_broken": "5 In–O and 1 Zn–O", "bonds_made": "4 In–O and 1 Ga–O"}, "saddle": {"its_unstable_mode_moves_most": "H", "hydrogen": [{"nearest_O_Å": 1.344, "next_O_Å": 2.7, "between_those_O_Å": 3.25, "nearest_O's_metals": "Ga at 2.01 Å (5 O), In at 2.18 Å (4 O), In at 2.22 Å (5 O)", "its_metals": "In at 2.09 Å (4 O), In at 2.35 Å (4 O)", "Bader_charge_e": 0.03}], "atoms_within_3.5_Å_of_the_moving_H_xyz": "H 0.00 0.00 0.00; O 1.11 0.39 0.65; In -1.87 0.30 -0.87; In -0.35 0.60 2.25; In -0.04 -2.40 -0.77; In 2.40 -0.05 -1.10; O 1.01 -1.13 -2.23; O -1.33 2.45 -0.54; O 1.42 1.65 -2.12; Ga 2.32 1.68 1.61; O -1.24 -1.08 2.91; O -3.36 -0.34 0.65; In 0.86 3.25 -0.81", "imaginary_wavenumber_cm⁻¹": 1359}, "end": {"hydrogen_is": "a hydroxyl", "hydrogen": [{"nearest_O_Å": 0.99, "next_O_Å": 1.83, "between_those_O_Å": 2.72, "nearest_O's_metals": "Ga at 1.96 Å (4 O), In at 2.22 Å (4 O), In at 2.47 Å (6 O)", "Bader_charge_e": 0.58}], "trapped_electrons": {"of_the_highest_filled_level": "In with 4 O has 20% (and gains 0.69 e), In with 4 O has 8% (and gains 0.25 e), In with 5 O has 7% (and gains 0.21 e)", "closest_of_those_metals": "In–In at 2.95 Å, against 3.33 in the perfect film"}}, "end_over_the_start_eV": {"r²SCAN": 0.5, "HSE06": 0.53, "DD-PBE0": 0.55, "HISS": 0.93}, "barrier_eV": {"r²SCAN": 1.3, "HSE06": 1.42, "DD-PBE0": 1.44, "HISS": 1.81, "HSE06, relaxed": 1.41}, "barrier's_range_across_methods": {"eV": 0.51, "percent_of_their_mean": 35}, "zero-point_change_eV": -0.11, "rates": {"100 °C": {"prefactor_THz": 5300.0, "log10_of_the_rate_per_second": {"r²SCAN": -1.9, "HSE06": -3.4, "DD-PBE0": -3.7, "HISS": -8.8, "HSE06, relaxed": -3.3}, "range_in_decades": 6.9, "H's_rate_over_D's": 4.5}, "250 °C": {"prefactor_THz": 1300.0, "log10_of_the_rate_per_second": {"r²SCAN": 2.6, "HSE06": 1.5, "DD-PBE0": 1.3, "HISS": -2.4, "HSE06, relaxed": 1.5}, "range_in_decades": 4.9, "H's_rate_over_D's": 2.2}, "400 °C": {"prefactor_THz": 780.0, "log10_of_the_rate_per_second": {"r²SCAN": 5.1, "HSE06": 4.3, "DD-PBE0": 4.1, "HISS": 1.3, "HSE06, relaxed": 4.3}, "range_in_decades": 3.8, "H's_rate_over_D's": 1.8}}, "notes": ["At the end, relaxing in HSE06 led to another structure, with a move of 0.8 Å, so that has no value."]}, {"hop": "H moves among the metals", "saddles_on_the_way": 2, "H_moves_Å": [4.4], "film's_change": {"furthest_move": "O by 1.17 Å", "move_over_0.5_Å": "10 O and 2 In", "bonds_broken": "7 In–O, 1 Ga–O and 1 Zn–O", "bonds_made": "10 In–O and 1 Ga–O"}, "saddle": {"its_unstable_mode_moves_most": "In", "hydrogen": [{"nearest_O_Å": 2.097, "its_metals": "In at 1.84 Å (5 O), In at 1.97 Å (5 O), In at 2.17 Å (6 O)", "Bader_charge_e": -0.42}], "moving_O's_metals": "In at 2.11 Å (4 O), In at 2.16 Å (5 O), In at 2.18 Å (5 O), In at 2.48 Å (6 O)", "atoms_within_3.5_Å_of_the_moving_O_xyz": "O 0.00 0.00 0.00; In 0.39 1.00 -1.81; In -1.02 -0.99 1.63; In 0.78 1.64 1.20; In 0.33 -2.20 -1.09; H 0.65 -1.62 2.09; O 1.97 1.88 -0.63; O 0.89 -0.89 -2.57; O 0.14 0.52 2.84; O -2.87 -0.70 0.87; O -0.70 -2.94 0.64; O -2.31 1.07 -1.76; O -0.31 3.14 0.01; O 2.13 -2.36 0.18; O -1.73 -2.29 -1.75", "imaginary_wavenumber_cm⁻¹": 36}, "end": {"hydrogen_is": "H on metal", "hydrogen": [{"nearest_O_Å": 2.601, "its_metals": "In at 1.81 Å (4 O), In at 2.17 Å (5 O)", "Bader_charge_e": -0.44}]}, "end_over_the_start_eV": {"r²SCAN": 0.98, "HSE06": 1.02, "DD-PBE0": 1.02, "HISS": 1.17, "HSE06, relaxed": 0.99}, "barrier_eV": {"r²SCAN": 2.39, "HSE06": 2.42, "DD-PBE0": 2.44, "HISS": 2.66}, "barrier's_range_across_methods": {"eV": 0.27, "percent_of_their_mean": 11}, "zero-point_change_eV": 0.02, "rates": {"100 °C": {"prefactor_THz": 6.8, "log10_of_the_rate_per_second": {"r²SCAN": -19.4, "HSE06": -19.9, "DD-PBE0": -20.1, "HISS": -23.2}, "range_in_decades": 3.7, "H's_rate_over_D's": 0.7}, "250 °C": {"prefactor_THz": 9.2, "log10_of_the_rate_per_second": {"r²SCAN": -10.1, "HSE06": -10.4, "DD-PBE0": -10.5, "HISS": -12.7}, "range_in_decades": 2.6, "H's_rate_over_D's": 0.8}, "400 °C": {"prefactor_THz": 11.0, "log10_of_the_rate_per_second": {"r²SCAN": -4.9, "HSE06": -5.1, "DD-PBE0": -5.2, "HISS": -6.9}, "range_in_decades": 2.1, "H's_rate_over_D's": 0.9}}, "notes": ["At the saddle, a run in relaxed HSE06 failed."]}]}], "note_on_the_runs": "A run of rough relaxations has up to four, with the time of all and the steps of the longest.", "run_times": ["rough r²SCAN relaxations of a search, in our DFT code, 27 runs (177 atoms): 325 to 752 s each on 8 vCPUs (AMD EPYC, Intel Xeon).", "rough r²SCAN bands, with their saddles and descents, in our DFT code, 38 runs (177 atoms): 359 to 2,746 s each on 8 vCPUs (AMD EPYC, Intel Xeon).", "r²SCAN saddle search and single point, in our DFT code, 4 runs (177 atoms): 254 to 560 s each on 8 vCPUs (AMD EPYC, Intel Xeon).", "single points in HSE06, DD-PBE0, HISS, with the search for lower states, in our DFT code, 6 runs (177 atoms): 40 to 111 s each on one H200.", "HSE06 saddle search and single point, in our DFT code, 2 runs (177 atoms): 31 to 38 s each on one H200.", "r²SCAN relaxation and single point, in our DFT code, 3 runs (177 atoms): 228 to 389 s each on 8 vCPUs (AMD EPYC).", "HSE06 relaxation and single point, in our DFT code, 3 runs (177 atoms): 21 to 30 s each on one H200.", "the whole cell's rough r²SCAN force constants, by finite differences, in our DFT code, 4 runs (177 atoms): 192 to 237 s each on one H200."]}